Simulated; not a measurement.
{"series": "Selective deposition: Hf(NMe₂)₄ [tetrakis(dimethylamido)hafnium] on a layer of HCOOH [formic acid] on each surface", "what_changes": "the surface", "about": "These values are gathered from the members' own records, and the series may have further members that aren't given here. A pair of members is compared in the methods that have both. The methods disagree on it if two put it in opposite orders, each by more than any stated margin, and it's otherwise too close to tell if one is within that margin. Signs are counted likewise. A percentage is null where the mean size is within the margin. Agreement between methods doesn't show that they're right.", "quantities": [{"quantity": "the whole precursor's adsorption energy on the full layer, in eV", "methods_and_checks": ["Plane-wave PAW DFT on slabs in the DFT code. Learned potentials proposed the structures, r²SCAN+rVV10 converged them, and any other method is a single point on those. Energies have no zero-point terms. Each member has the fastest of its searched reactions, by transition-state theory at 250 °C and 10 Pa, so the sort can change along the series. A product can fall back until its by-product leaves, or until a further step uses it up, which is assumed to take a second. An H atom that splits off an arriving molecule on a metal is assumed not to return. The layer is one packing in a small periodic cell, on an ideal slab, and a missing molecule repeats in every cell. A real layer has a range of gaps, and boundaries and dirt, and can spread aside to make room. A co-reactant can also change it, as by hydrolysing a silane's remaining ligands. So these numbers don't say whether a real film grows. No barrier in a layer has been checked against a measurement. Forty cases on layers were searched again, from another seed and with twice the effort. In r²SCAN+rVV10, 76 bound states moved by 0.06 eV on average (5% of the binding), and three were lower by 0.2 to 0.9 eV. 126 reactions' tops moved by 0.15 eV (13% of their mean distance from the gas's level): 12 were lower by 0.2 to 1.3 eV, and 14 higher by 0.2 to 1.0. So the fastest rate at 250 °C moved over a hundredfold on 17 of 75 faces. Both searches share their potentials and their rules for sites, and can miss the same path. These are calculated steps on ideal slabs, and no forecast of whether or where a film grows, even where the methods agree. A rule that we built on such steps called 22 of 50 published cases of selective deposition rightly (44%), where always saying “no selectivity” gets 25."], "members": [{"member": "amorphous SiO₂ with 4.1 OH per nm²", "r²SCAN+rVV10": -0.92, "rev-vdW-DF2": -0.67, "optB88-vdW": -1.07, "HSE06-D3(BJ)": -0.82, "ωB97M-V": -1.0}, {"member": "amorphous Si₃N₄ with 4.3 NH₂ and 4.3 NH per nm²", "r²SCAN+rVV10": -1.03, "rev-vdW-DF2": -0.87, "optB88-vdW": -1.23, "HSE06-D3(BJ)": -1.01, "ωB97M-V": -1.11}, {"member": "bare Cu(111)", "r²SCAN+rVV10": -0.9, "rev-vdW-DF2": -0.82, "optB88-vdW": -1.15}, {"member": "bare Ru(0001)", "r²SCAN+rVV10": -0.99, "rev-vdW-DF2": -0.8, "optB88-vdW": -1.11}, {"member": "bare W(110)", "r²SCAN+rVV10": -1.22, "rev-vdW-DF2": -0.99, "optB88-vdW": -1.29}]}, {"quantity": "the whole precursor's adsorption energy on the layer with one molecule missing, in eV", "methods_and_checks": ["Plane-wave PAW DFT on slabs in the DFT code. Learned potentials proposed the structures, r²SCAN+rVV10 converged them, and any other method is a single point on those. Energies have no zero-point terms. Each member has the fastest of its searched reactions, by transition-state theory at 250 °C and 10 Pa, so the sort can change along the series. A product can fall back until its by-product leaves, or until a further step uses it up, which is assumed to take a second. An H atom that splits off an arriving molecule on a metal is assumed not to return. The layer is one packing in a small periodic cell, on an ideal slab, and a missing molecule repeats in every cell. A real layer has a range of gaps, and boundaries and dirt, and can spread aside to make room. A co-reactant can also change it, as by hydrolysing a silane's remaining ligands. So these numbers don't say whether a real film grows. No barrier in a layer has been checked against a measurement. Forty cases on layers were searched again, from another seed and with twice the effort. In r²SCAN+rVV10, 76 bound states moved by 0.06 eV on average (5% of the binding), and three were lower by 0.2 to 0.9 eV. 126 reactions' tops moved by 0.15 eV (13% of their mean distance from the gas's level): 12 were lower by 0.2 to 1.3 eV, and 14 higher by 0.2 to 1.0. So the fastest rate at 250 °C moved over a hundredfold on 17 of 75 faces. Both searches share their potentials and their rules for sites, and can miss the same path. These are calculated steps on ideal slabs, and no forecast of whether or where a film grows, even where the methods agree. A rule that we built on such steps called 22 of 50 published cases of selective deposition rightly (44%), where always saying “no selectivity” gets 25."], "members": [{"member": "amorphous SiO₂ with 4.1 OH per nm²", "r²SCAN+rVV10": -1.11, "rev-vdW-DF2": -0.84, "optB88-vdW": -1.23, "HSE06-D3(BJ)": -0.98, "ωB97M-V": -1.18}, {"member": "amorphous Si₃N₄ with 4.3 NH₂ and 4.3 NH per nm²", "r²SCAN+rVV10": -1.12, "rev-vdW-DF2": -0.94, "optB88-vdW": -1.27, "HSE06-D3(BJ)": -1.12, "ωB97M-V": -1.21}, {"member": "bare Cu(111)", "r²SCAN+rVV10": -1.44, "rev-vdW-DF2": -1.36, "optB88-vdW": -1.78}, {"member": "bare Ru(0001)", "r²SCAN+rVV10": -0.95, "rev-vdW-DF2": -0.77, "optB88-vdW": -1.09}, {"member": "bare W(110)", "note": "The full layer's own pose binds less well without the missing molecule.", "r²SCAN+rVV10": -0.95, "rev-vdW-DF2": -0.74, "optB88-vdW": -1.05}]}, {"quantity": "the energy of the fastest reaction's top on the layer with one molecule missing, from the reactants, in eV"}, {"quantity": "the energy of the fastest reaction's top on the full layer, from the reactants, in eV"}]}